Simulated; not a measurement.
{"formula": "SrAl2As2", "space_group": "P6_3/mmc", "property": "effective masses", "method": {"name": "r²SCAN without spin–orbit coupling or phonons, as the bare bands' conductivity masses, averaged over each edge's carriers at 300 K", "program": "The DFT code and BoltzTraP2 26.3.1", "known_error": "In our tests against HSE06 with spin–orbit coupling, r²SCAN's mean masses were 8% off for the electrons of 12 semiconductors and 13% off for the holes of nine, which were mostly too light."}, "notes": ["A carrier's mass is the harmonic mean over directions.", "The distance to the next band is the least at one k-point, among the states within 0.1 eV of the edge."], "caution": "The crystal's structure or ground state is in some doubt; see the notes after the results.", "structure": {"cell": {"a": 4.036, "c": 17.564}, "sites": [["Sr", "2a", 0, 0, 0], ["Al", "4f", "1/3", "2/3", 0.1766], ["As", "4f", "1/3", "2/3", 0.6192]], "relaxed_in": "r²SCAN", "starting_structure": "a guess, made by putting other elements into another crystal's structure, and relaxing or resizing it with learned potentials"}, "values": {"electron_mass_mₑ": 0.33, "electron_masses_by_direction_mₑ": {"in the ab plane": 0.24, "along c": 1.8}, "electron_density_of_states_mass_mₑ": 1.3, "effective_density_of_conduction_states_at_300_K_per_cm3": 3.5e+19, "conduction_bottom_at": "M", "distance_to_the_next_conduction_band_eV": 0.0, "hole_mass_mₑ": 0.22, "hole_masses_by_direction_mₑ": {"in the ab plane": 0.56, "along c": 0.097}, "hole_density_of_states_mass_mₑ": 0.29, "effective_density_of_valence_states_at_300_K_per_cm3": 4e+18, "valence_top_at": "Γ", "distance_to_the_next_valence_band_eV": 1.25}, "ground_state": {"method": "r²SCAN", "program": "dft", "energy_above_hull_meV_per_atom": 48, "magnetic_order": "none"}, "notes_on_the_results": {"notes": ["The remaining notes are on the crystal's structure and ground state.", "Another structure of this formula, one built by analogy with a form of SrGa₂As₂, in space group P2/m, lies 7 meV per atom below the crystal.", "In r²SCAN, a gap as narrow as this crystal's is often half the real one, or less."]}, "run_times": {"this_property": ["r²SCAN single point with band energies (10 atoms, 128 k-points, bands at 28 k-points): 10 s on 4 vCPUs (AMD EPYC).", "r²SCAN single point with band energies, 5 runs (10 atoms, 128 k-points): from 6 s (bands at 123 k-points) to 12 s (bands at 320 k-points) on 16 vCPUs (AMD EPYC), summing to 44 s.", "BoltzTraP2, band interpolation and Boltzmann transport (10 atoms, 4 bands, 332 irreducible k-points): 20 s on 4 vCPUs (Intel Xeon).", "Together these used 14 vCPU-minutes."]}}